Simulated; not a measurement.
{"series": "Single impacts of Kr at 25 eV on a free monolayer of h-BN, along the normal", "what_changes": "the aim", "about": "These values are gathered from the members' own records, and the series may have further members that aren't given here. A pair of members is compared in the methods that have both. The methods disagree on it if two put it in opposite orders, each by more than any stated margin, and it's otherwise too close to tell if one is within that margin. Signs are counted likewise. A percentage is null where the mean size is within the margin. Agreement between methods doesn't show that they're right.", "quantities": [{"quantity": "the share of its energy that the projectile takes away, in %", "methods_and_checks": ["Each value is from one trajectory of a neutral atom into a slab at rest, by Born–Oppenheimer dynamics in VASP in the functional that is named. It hasn't been checked against measurements. The periodic cells are small, which can change what leaves and the damage. Such cells were tested against much larger ones with Ar, on a learned potential. Where either cell lost an atom off its top, both lost as many in about 70%. The counts of broken bonds differed by 28% of their mean. Bonds are judged by distance."], "members": [{"member": "a point 0.1 Å from the highest B atom", "note": "In r²SCAN: The Kr is reflected, and keeps 1.46 eV (5.8% of its energy). Nothing else leaves within 289 fs. No bond is left broken or new.", "r²SCAN": 5.8}, {"member": "point 1 of an evenly scattered sequence", "note": "In r²SCAN: The Kr is reflected, and keeps 1.48 eV (5.9% of its energy). Nothing else leaves within 262 fs. No bond is left broken or new.", "r²SCAN": 5.9}]}, {"quantity": "the projectile's greatest depth beneath the host's highest atom, in Å", "methods_and_checks": ["Each value is from one trajectory of a neutral atom into a slab at rest, by Born–Oppenheimer dynamics in VASP in the functional that is named. It hasn't been checked against measurements."], "members": [{"member": "a point 0.1 Å from the highest B atom", "r²SCAN": -0.51}, {"member": "point 1 of an evenly scattered sequence", "r²SCAN": -0.42}]}, {"quantity": "the greatest kinetic energy of any of the slab's atoms, in eV", "methods_and_checks": ["Each value is from one trajectory of a neutral atom into a slab at rest, by Born–Oppenheimer dynamics in VASP in the functional that is named. It hasn't been checked against measurements."], "members": [{"member": "a point 0.1 Å from the highest B atom", "r²SCAN": 3.02}, {"member": "point 1 of an evenly scattered sequence", "r²SCAN": 4.57}]}, {"quantity": "the potential energy at the step with the greatest force on the projectile, in eV", "methods_and_checks": ["Single points in VASP on structures from one r²SCAN trajectory for each member, counted from the slab at rest and the projectile far away. All the methods share those structures, and what an impact leaves is partly chance, so their agreement doesn't make a jump between members a trend. No such energy has been checked against a measurement."], "members": [{"member": "a point 0.1 Å from the highest B atom", "r²SCAN": 9.91, "r²SCAN+rVV10": 9.74, "PBEsol": 9.11, "RPBE": 10.26}, {"member": "point 1 of an evenly scattered sequence", "r²SCAN": 9.05, "r²SCAN+rVV10": 8.87, "PBEsol": 8.28, "RPBE": 9.34}], "agreement": {"margin": 0.2, "all methods": {"on_each_member's_sign": {"agree": 2, "disagree": 0}, "on_each_pair's_order": {"agree": 1, "disagree": 0}}, "r²SCAN+rVV10 against r²SCAN": {"on_each_member's_sign": {"agree": 2, "disagree": 0}, "on_each_pair's_order": {"agree": 1, "disagree": 0}, "mean_difference": -0.175, "mean_absolute_difference_as_percent_of_the_mean_size": 1.8, "mean_absolute_difference_in_changes_between_members_as_percent_of_their_mean_size": 1.2}, "PBEsol against r²SCAN": {"on_each_member's_sign": {"agree": 2, "disagree": 0}, "on_each_pair's_order": {"agree": 1, "disagree": 0}, "mean_difference": -0.785, "mean_absolute_difference_as_percent_of_the_mean_size": 8.3, "mean_absolute_difference_in_changes_between_members_as_percent_of_their_mean_size": 3.5}, "RPBE against r²SCAN": {"on_each_member's_sign": {"agree": 2, "disagree": 0}, "on_each_pair's_order": {"agree": 1, "disagree": 0}, "mean_difference": 0.32, "mean_absolute_difference_as_percent_of_the_mean_size": 3.4, "mean_absolute_difference_in_changes_between_members_as_percent_of_their_mean_size": 7.0}}}]}